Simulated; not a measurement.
{"film": "amorphous InGaZnO₄ of low density (5.53 g/cm³)", "defect": "an added N₂ molecule", "series": "N₂ molecules in amorphous InGaZnO₄ of low density (5.53 g/cm³), from site to site", "method": "Plane-wave PAW DFT in our DFT code, at the one k-point (¼, ¼, ¼) and at the film's own fixed lattice. r²SCAN found the structures, with the middle of a smooth cutoff at 330 eV in the searches and then at 540 eV. HSE06, DD-PBE0 and HISS are single points at those structures, at 510 eV. DD-PBE0 has 1/ε∞ = 0.292 of exact exchange, by the film's calculated ε∞, and HISS is a double range-separated hybrid. An even number of electrons was relaxed without spin, and then tested for a lower magnetic state in r²SCAN, but not in the hybrids. \"HSE06, relaxed\" is no single point, but has each structure converged again in HSE06. At each charge DFT relaxed starting structures about the site. Where a first round of those gave a form of the wanted sort, with an even number of electrons, a learned potential proposed more. The lowest form of that sort was taken, which needn't be the lowest in the cell. Where hops were searched, it then settled, step by step, into any lower minimum that it reaches with its charge kept, either over less than 0.2 eV or, if that minimum is no hop away, by a way no higher than its lowest hop. The film wasn't annealed about it. Only whole, neutral N₂ was searched. The first starts lay within about 3.5 Å of the chosen O, and were followed wherever they relaxed to. No dispersion correction was added, which would lower a molecule's energy in the film. Its turning and rattling are treated as harmonic vibrations, which is crude in a wide void. A hop moves the defect by over 1.5 Å, or changes which anions are bonded to each other. It keeps its charge all the way, and in r²SCAN has a barrier back of at least 0.15 eV. Ways on which the charge leaves for a band weren't aimed at, and don't count. A hop may only cross the void that it's in, and leaving that can take several times as much, so the lowest doesn't show how mobile it is. It starts beside its cell's widest void, so the barriers to leaving that are probably higher than those between narrower places. A hop's barrier is r²SCAN's highest saddle over the start, with no zero-point energy or correction for images. Where it has several, those within 0.1 eV of that one were tested too, and some lower ones, as where its prefactor is large. Its rate adds the waiting time over any of them that lengthens the wait by a quarter or more in some method. An untested one may still be the slowest. A rate is along that one way, and counts no time in any minimum but the start. A hop's end may fall further. A single hop may be undone, so these aren't the activation energies of diffusion. Climbing-image nudged elastic bands (NEBs) ran towards the likeliest neighbouring minima. A saddle was sought at each hump, and any that converged was relaxed down both sides, until saddles, or NEBs with no hump, joined the two ends, or a few rounds had run. The lowest hops found are given, with each sort of end in turn. Rates are from harmonic transition-state theory with quantum modes and no thermal expansion, times Skodje and Truhlar's tunnelling factor for a parabolic barrier. A prefactor is one saddle's rate divided by exp(−barrier/kT), so it includes the zero-point energy, which the barrier leaves out. Every method's rate has r²SCAN's prefactor, in which any other mode within 15 cm⁻¹ of zero counts as 15. The modes are the whole cell's, at the lower cutoff. Structures and charges are r²SCAN's. A way that was still unjoined after a few rounds of NEBs was dropped, unless those put it under every joined hop, in which case more were run. In, Ga and Zn count as bonded to O, F or N within 2.65, 2.35 and 2.5 Å, and to Cl within 0.35 more. Two anions are bonded within 2.1 Å, or 2.3 with Cl. A metal's count of O leaves out an added O₂. Its bond to O is broken or made if it passes that length by 0.15 Å on both sides.", "film's_making": "The film is modelled by 8 cubic, periodic and stoichiometric cells of 168 atoms, with no surface and no hydrogen of their own. A learned potential cooled each from a melt, at 10 K/ps from 1,900 to 700 K, in a swollen box that it then released, which left it less dense, with wider voids. r²SCAN relaxed the cells to zero pressure, though a cube keeps a shear stress of about 1 GPa, and aged them: it put a vacancy (neutral, and +2) or a proton at each O, or a hydride beside each metal atom, relaxed, undid that and relaxed again, and kept any form that was over 0.04 eV lower with no O–O or metal–metal bond. A wider search can still find lower ones. A sputtered or ALD film isn't made so, and its structure may differ.", "known_errors": "At 14 sites of seven such defects in two compositions, r²SCAN's search was repeated with about twice the starts and paths. Two, of F and Cl in an O's place, found lower starts and hadn't ended. Of the others' 14 lowest barriers, eight stayed within 0.05 eV, and six fell, by 3 to 23%, so a lower hop is often missed. Converged again in cells four times as large, in r²SCAN at the lower cutoff, 13 barriers moved by 0.06 eV (root mean square; 4% of their mean), and one of them by about 20%. Another, which moves 26 atoms, didn't converge there. At the same structures, 94 r²SCAN barriers, none of them O₂'s, differed in VASP by 0.05 eV (root mean square; 4% of their mean), and the oxide ion's by 9%. Against the RPA at the same structures, 131 barriers of F, Cl, N₂ and the oxide ion differed by 8% in r²SCAN, 4% in HSE06, 5% in DD-PBE0 and 14% in HISS (root mean squares, over their mean of 1.3 eV). These defects' prefactors weren't tested, and nor was the harmonic approximation.", "lab_check": "We know of no measured barrier or rate that is surely this defect's, so these values are unchecked.", "cell": {"atoms": "In24 Ga24 Zn24 O96", "side_Å": 13.27, "film's_density_g/cm³": 5.53}, "site": "cell 6, site 97, an O that was chosen beside its cell's widest void", "charges": [{"charge": "0", "start": {"it_is": "an N₂ molecule", "bonds": ["N–N at 1.093 Å"], "its_anions": [{"atom": "N", "its_metals_(and_how_many_O_each_has)": "none", "Bader_charge_e": 0.01}, {"atom": "N", "its_metals_(and_how_many_O_each_has)": "none", "Bader_charge_e": -0.04}]}, "search": "12 relaxations at neighbouring places, 2 NEBs and 1 saddles, some of which may be the same", "hops": [{"hop": "N₂ moves to another place", "its_move_Å": 5.8, "saddles_on_the_way": 1, "film's_change": {"furthest_move": "N by 6.04 Å", "move_over_0.5_Å": "2 N"}, "saddle": {"its_unstable_mode_moves_most": "N", "bonds": ["N–N at 1.098 Å"], "its_anions": [{"atom": "N", "its_metals_(and_how_many_O_each_has)": "Zn at 2.49 Å (4 O)", "Bader_charge_e": -0.01}, {"atom": "N", "its_metals_(and_how_many_O_each_has)": "In at 2.53 Å (5 O)", "Bader_charge_e": -0.08}], "atoms_within_3.5_Å_of_the_moving_N_xyz": "N 0.00 0.00 0.00; N -0.83 0.52 -0.51; In -1.01 -0.86 2.16; O -2.14 -1.64 0.58; O 0.96 2.31 1.26; Ga 1.77 2.15 -0.38; O 0.55 2.22 -1.74; O -0.70 -1.15 -2.58; Zn -0.01 0.69 -2.86; O 2.84 0.60 -0.65; O -1.86 1.08 2.06; O 0.59 -2.26 1.99; In -1.61 -2.46 -1.20; In -1.05 2.94 1.45", "imaginary_wavenumber_cm⁻¹": 59}, "end": {"it_is": "an N₂ molecule", "bonds": ["N–N at 1.095 Å"], "its_anions": [{"atom": "N", "its_metals_(and_how_many_O_each_has)": "In at 2.60 Å (5 O)", "Bader_charge_e": -0.11}, {"atom": "N", "its_metals_(and_how_many_O_each_has)": "none", "Bader_charge_e": 0.03}]}, "end_over_the_start_eV": {"r²SCAN": 0.87, "HSE06": 1.02, "DD-PBE0": 0.98, "HISS": 0.89, "HSE06, relaxed": 1.02}, "barrier_eV": {"r²SCAN": 1.48, "HSE06": 1.7, "DD-PBE0": 1.68, "HISS": 1.65, "HSE06, relaxed": 1.69}, "barrier's_range_across_methods": {"eV": 0.22, "percent_of_their_mean": 13}, "zero-point_change_eV": 0.05, "rates": {"100 °C": {"prefactor_THz": 0.0024, "log10_of_the_rate_per_second": {"r²SCAN": -10.6, "HSE06": -13.6, "DD-PBE0": -13.3, "HISS": -13.0, "HSE06, relaxed": -13.5}, "range_in_decades": 3.0}, "250 °C": {"prefactor_THz": 0.0025, "log10_of_the_rate_per_second": {"r²SCAN": -4.9, "HSE06": -7.0, "DD-PBE0": -6.8, "HISS": -6.5, "HSE06, relaxed": -6.9}, "range_in_decades": 2.1}, "400 °C": {"prefactor_THz": 0.0025, "log10_of_the_rate_per_second": {"r²SCAN": -1.7, "HSE06": -3.3, "DD-PBE0": -3.2, "HISS": -3.0, "HSE06, relaxed": -3.3}, "range_in_decades": 1.6}}}]}], "note_on_the_runs": "A run of rough relaxations has up to four, with the time of all and the steps of the longest.", "run_times": ["rough r²SCAN relaxations of a search, in our DFT code, 3 runs (170 atoms): 1,047 to 2,212 s each on 4 vCPUs (AMD EPYC, Intel Xeon).", "rough r²SCAN bands, with their saddles and descents, in our DFT code, 2 runs (170 atoms): 1,243 to 1,870 s each on 4 vCPUs (AMD EPYC).", "r²SCAN saddle search and single point, in our DFT code (170 atoms): 242 s on 8 vCPUs (AMD EPYC).", "single points in HSE06, DD-PBE0, HISS, with the search for lower states, in our DFT code, 2 runs (170 atoms): 41 to 42 s each on one H100.", "HSE06 saddle search and single point, in our DFT code (170 atoms): 37 s on one H100.", "r²SCAN relaxation and single point, in our DFT code (170 atoms): 539 s on 8 vCPUs (Intel Xeon).", "HSE06 relaxation and single point, in our DFT code (170 atoms): 23 s on one H100.", "the whole cell's rough r²SCAN force constants, by finite differences, in our DFT code, 2 runs (170 atoms): 202 to 206 s each on one H100."]}